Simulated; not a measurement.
{"material": "Immm K₂PtS₂(013) on R-3m Ca₂PI(0001)", "family": "junctions of semiconductors and insulators", "design": {"substrate": "Ca2PI", "film": "K2PtS2", "fit": 1}, "method": "One abrupt interface between two stoichiometric slabs in vacuum, at 0 K, with the film strained to the substrate. Indices are on the axes of each space group's standard setting. Each crystal was relaxed beforehand in r²SCAN+rVV10 in VASP. The learned potential PET-MAD ranked its faces and endings, and with D3 chose the arrangement, and but for magnetic metals and some other magnets set the film's thinning and inner displacements and each slab's far face, which DFT holds as they are. r²SCAN+rVV10 in our DFT code (PAW, 480 eV, dipole correction) relaxed up to 6 Å on each side of the interface, and the same atoms of each slab alone, for up to three pairs of endings. The values are those of the pair with the highest work of separation less the cost of its two cuts, which is the potential's less what the bare slabs gain in DFT. Band edges are those of the unstrained bulk crystals in HSE06, plus any spin–orbit shift from r²SCAN in VASP, lined up by the atoms' potentials in each slab's middle, and followed to the interface along any field there.", "check_against_measurements": {"summary": "The valence offsets were compared with published measurements on 103 pairs, whatever face was measured, and the conduction offsets on 40, many of them derived from measured gaps. They were 0.91 and 0.93 eV off (root mean square). Half of the valence offsets were within 0.38 eV, but 19 missed by over 1 eV, and the worst by 3.9 eV. Sorted afterwards, those with a face that is said to be made neutral by a partly filled plane, or with a warning of a field, did no better than predicting no change, and those with a gap of over 6 eV were about 1.2 eV off. The work and the dipole are unchecked. About a fifth of the library was added after this comparison: most of its magnets, ordered alloys and semimetals, every crystal of over 24 atoms, and those with Pr, Nd or a noble gas.", "properties": {"valence offset": {"bar": "missed, with a mean error in a change of 0.92 eV, against a bar of 0.35 and 1.76 for predicting no change", "least_change_taken_as_resolved": "0.95 eV"}, "conduction offset": {"bar": "missed, with a mean error in a change of 0.70 eV, against a bar of 0.35 and 1.42 for predicting no change", "least_change_taken_as_resolved": "0.95 eV"}}}, "known_limit": "Our DFT code often warns that a k-mesh, which is shifted off Γ, lacks the crystal's symmetry. For 107 bulk crystals with that warning, the HSE06 gaps were within 0.1 eV of VASP's. Its effect on the slabs is untested.", "warnings": ["Nothing tests how far the two crystals would react in time, or whether this interface could be grown. Other faces, endings or oxygen contents can give very different values."], "caution": "Some of these results are doubtful; see the notes after them.", "substrate": {"formula": "Ca2PI", "space_group": "R-3m", "lattice_lengths_A": [4.289, 4.289, 22.14], "face": "(0001)", "cells_in_the_ending": 2, "outer_planes_before_relaxing": "I, Ca₂ at 2.3 Å", "on_the_relaxed_bare_face": "each element's outermost atom lies at a depth of 0.0 Å for I, 2.1 Å for Ca and 3.4 Å for P", "hse06_gap_eV": 2.32, "r2scan_rvv10_gap_without_spin_orbit_coupling_eV": 1.91, "spin_orbit_coupling_included": true, "bare_ionisation_energy_eV": 5.37, "bare_electron_affinity_eV": 3.05}, "film": {"formula": "K2PtS2", "space_group": "Immm", "lattice_lengths_A": [3.61, 7.057, 9.307], "face": "(013)", "cells_in_the_ending": 1, "outer_planes_before_relaxing": "S, KPt at 0.5 Å, K at 0.8 Å, S at 1.2 Å", "on_the_relaxed_bare_face": "each element's outermost atom lies at a depth of 0.0 Å for S, 0.4 Å for K and 0.7 Å for Pt", "note": "The lattice lengths are the unstrained crystal's, and the bare levels the strained film's.", "hse06_gap_eV": 2.4, "r2scan_rvv10_gap_without_spin_orbit_coupling_eV": 1.49, "spin_orbit_coupling_included": true, "bare_ionisation_energy_eV": 4.34, "bare_electron_affinity_eV": 1.93}, "fit": "3 cells of K₂PtS₂(013) on 8 of Ca₂PI(0001), with [13-1] along [1-540], in 127.4 Å² and 216 atoms; the film is strained by +5.0% and −3.0% in the plane and +0.0% along its normal", "values": {"valence_offset_eV": 0.77, "conduction_offset_eV": 0.85, "work_of_separation_J_per_m2": 0.23, "shortest_distance_across_A": 3.32, "interface_dipole_eV": -0.26, "alignment": "staggered (type II), with the lower conduction edge in Ca₂PI and the higher valence edge in K₂PtS₂"}, "standard_errors": {}, "definitions": {"valence_offset_eV": "The film's valence edge less the substrate's.", "conduction_offset_eV": "The film's conduction edge less the substrate's.", "work_of_separation_J_per_m2": "The energy to part the interface into two relaxed slabs, with the film still strained.", "shortest_distance_across_A": "The shortest distance between an atom of the substrate and one of the film.", "interface_dipole_eV": "How far joining raises the film's levels against the substrate's, from where a common vacuum level puts them."}, "search": ["the learned potential PET-MAD, with D3's dispersion, relaxed 32 placings, and has a work of separation of 0.28 J/m² for this one", "Ca₂PI(0001) is made neutral by a partly filled outer plane, and ends, before relaxing and in 2 cells of its face, in I, Ca₂ at 2.3 Å", "K₂PtS₂ ends, before relaxing and in one cell of its face, in S, KPt at 0.5 Å, K at 0.8 Å, S at 1.2 Å"], "other_endings": [], "bonding": "shortest distance across 3.32 Å (K–I, the film's atom first); contacts within 1.17 times their covalent radii and 0.7 Å of both atoms' shortest: K–I 4.7 per nm² at 3.32–3.95 Å", "structure": {"cell_A": [[-10.723, 3.714, 0.0], [-2.145, -11.143, 0.0], [0.0, 0.0, 60.48]], "symbols": "I Ca Ca P P Ca Ca I I Ca Ca P P Ca Ca I I Ca Ca P P Ca Ca I I Ca Ca P P Ca Ca I I Ca Ca P P Ca Ca I I Ca Ca P P Ca Ca I I Ca Ca P P Ca Ca I I Ca Ca P P Ca Ca I I Ca Ca P P Ca Ca I I Ca Ca P P Ca Ca I I Ca Ca P P Ca Ca I I Ca Ca P P Ca Ca I S K Pt K S S K Pt K S S K Pt K S S K Pt K S S K Pt K S S K Pt K S S K Pt K S S K Pt K S S K Pt K S S K Pt K S S K Pt K S S K Pt K S S K Pt K S S K Pt K S S K Pt K S S K Pt K S S K Pt K S S K Pt K S S K Pt K S S K Pt K S S K Pt K S S K Pt K S S K Pt K S S K Pt K S", "substrate_atoms": 96, "positions_from_the_learned_potential_A": [[-6.56, -6.26, 7.65], [-8.47, -7.37, 9.87], [-8.72, -0.08, 9.7], [-6.44, -8.67, 11.32], [-8.58, 2.48, 11.08], [-6.49, 1.2, 12.56], [-6.39, -6.17, 12.64], [-4.29, -7.43, 14.87], [-8.58, -7.43, 14.87], [-6.43, -8.67, 17.15], [-8.58, 2.48, 17.15], [-6.43, -6.19, 18.56], [-6.43, 1.24, 18.56], [-8.58, -7.43, 19.97], [-4.29, -7.43, 19.97], [-8.58, 2.48, 22.25], [-6.43, -8.67, 22.25], [-6.5, -6.2, 24.48], [-6.37, 1.27, 24.6], [-4.29, -7.45, 25.78], [-8.58, -7.43, 26.08], [-8.47, -4.88, 27.42], [-8.64, 2.42, 27.35], [-5.98, -6.01, 29.34], [-4.41, -9.98, 7.65], [-4.18, 0.06, 9.87], [-6.57, -3.8, 9.7], [-2.15, -1.25, 11.32], [-6.43, -1.24, 11.08], [-4.34, -2.51, 12.56], [-4.24, -9.88, 12.64], [-0.0, -0.0, 14.87], [-4.29, -0.0, 14.87], [-2.14, -1.24, 17.15], [-6.43, -1.24, 17.15], [-4.29, -9.91, 18.56], [-4.29, -2.48, 18.56], [-4.29, -0.0, 19.97], [-0.0, -0.0, 19.97], [-6.43, -1.24, 22.25], [-2.14, -1.24, 22.25], [-4.35, -9.96, 24.5], [-4.3, -2.39, 24.53], [-10.7, 3.7, 25.88], [-4.31, 0.01, 26.13], [-6.31, -8.55, 27.45], [-6.61, -1.3, 27.4], [-3.97, -9.81, 29.67], [-8.7, -2.55, 7.65], [-10.62, -3.66, 9.87], [-0.14, -0.08, 9.7], [-8.58, -4.96, 11.32], [-2.14, -8.67, 11.08], [-10.78, -6.23, 12.56], [-8.53, -2.45, 12.64], [-6.43, -3.71, 14.87], [-10.72, -3.71, 14.87], [-8.58, -4.95, 17.15], [-2.14, -8.67, 17.15], [-8.58, -2.48, 18.56], [-10.72, -6.19, 18.56], [-10.72, -3.71, 19.97], [-6.43, -3.71, 19.97], [-2.14, -8.67, 22.25], [-8.58, -4.95, 22.25], [-8.6, -2.48, 24.46], [-10.66, -6.2, 24.54], [-6.45, -3.67, 25.83], [-10.74, -3.74, 25.91], [-10.67, -1.21, 27.22], [-2.21, -8.69, 27.17], [-8.86, -2.49, 29.33], [-10.85, 1.16, 7.65], [-2.04, -3.66, 9.87], [-4.43, -7.51, 9.7], [-10.73, -1.25, 11.32], [-4.29, -4.95, 11.08], [-2.2, -6.23, 12.56], [-10.67, 1.26, 12.64], [-8.58, -0.0, 14.87], [-2.14, -3.71, 14.87], [-10.72, -1.24, 17.15], [-4.29, -4.95, 17.15], [-10.72, 1.24, 18.56], [-2.14, -6.19, 18.56], [-2.14, -3.71, 19.97], [-8.58, -0.0, 19.97], [-4.29, -4.95, 22.25], [-10.72, -1.24, 22.25], [-10.71, 1.24, 24.45], [-2.11, -6.19, 24.44], [-8.55, 0.03, 25.85], [-2.14, -3.69, 25.88], [-2.05, -1.21, 27.34], [-4.32, -4.97, 27.08], [-10.83, 1.12, 29.41], [-7.98, 0.24, 52.83], [-3.56, -2.49, 52.4], [-7.05, -1.86, 52.18], [-9.78, 2.49, 51.99], [-5.38, -0.25, 51.55], [-1.79, -0.84, 50.3], [-7.8, 0.15, 49.6], [-0.89, -2.93, 49.55], [-4.69, -2.3, 49.2], [-9.99, 2.41, 48.8], [-7.16, -1.89, 47.23], [-1.69, -0.91, 46.82], [-5.47, -0.27, 46.61], [-9.25, 0.36, 46.4], [-4.49, -2.37, 46.0], [-0.97, -2.92, 44.39], [-6.94, -1.95, 43.98], [-10.0, 2.4, 43.77], [-3.06, -0.67, 43.56], [-9.02, 0.3, 43.15], [-5.5, -0.25, 41.54], [-0.75, -2.98, 41.14], [-4.52, -2.35, 40.93], [-7.59, 2.0, 40.72], [-2.83, -0.74, 40.31], [-10.03, 2.43, 38.7], [-5.28, -0.31, 38.3], [-9.05, 0.33, 38.09], [-2.12, -2.75, 37.88], [-8.08, -1.77, 37.47], [-4.55, -2.34, 35.89], [-9.85, 2.34, 35.49], [-2.91, -0.73, 35.17], [-6.7, -0.1, 35.07], [-2.0, -2.83, 34.44], [-9.14, 0.3, 33.19], [-4.66, -2.43, 32.66], [-8.16, -1.81, 32.6], [-0.33, -1.09, 32.33], [-6.55, -0.2, 31.82], [-8.69, -3.47, 52.83], [-4.27, -6.2, 52.4], [-7.76, -5.57, 52.18], [-10.5, -1.22, 51.99], [-6.1, -3.96, 51.55], [-2.51, -4.55, 50.3], [-8.52, -3.56, 49.6], [-1.61, -6.64, 49.55], [-5.41, -6.01, 49.2], [-10.7, -1.31, 48.8], [-7.87, -5.6, 47.23], [-2.4, -4.62, 46.82], [-6.18, -3.99, 46.61], [-9.96, -3.35, 46.4], [-5.21, -6.09, 46.0], [-1.68, -6.64, 44.39], [-7.65, -5.66, 43.98], [-10.71, -1.31, 43.77], [-3.77, -4.39, 43.56], [-9.74, -3.41, 43.15], [-6.21, -3.96, 41.54], [-1.46, -6.7, 41.14], [-5.24, -6.06, 40.93], [-8.31, -1.71, 40.72], [-3.55, -4.45, 40.31], [-10.75, -1.28, 38.7], [-5.99, -4.02, 38.3], [-9.77, -3.39, 38.09], [-2.83, -6.46, 37.88], [-8.8, -5.49, 37.47], [-5.26, -6.06, 35.91], [-10.57, -1.37, 35.47], [-3.63, -4.45, 35.18], [-7.41, -3.8, 35.16], [-2.71, -6.53, 34.45], [-9.84, -3.43, 33.19], [-5.42, -6.24, 32.72], [-8.9, -5.53, 32.51], [-11.59, -1.14, 32.12], [-7.18, -3.92, 32.09], [-9.41, -7.19, 52.83], [-4.99, -9.91, 52.4], [-6.33, 1.85, 52.18], [-11.21, -4.93, 51.99], [-6.81, -7.68, 51.55], [-3.22, -8.27, 50.3], [-9.23, -7.28, 49.6], [-2.32, -10.36, 49.55], [-6.12, -9.72, 49.2], [-11.42, -5.02, 48.8], [-6.44, 1.83, 47.23], [-3.12, -8.34, 46.82], [-6.9, -7.7, 46.61], [-10.68, -7.06, 46.4], [-5.92, -9.8, 46.0], [-2.4, -10.35, 44.39], [-6.22, 1.77, 43.98], [-11.43, -5.03, 43.77], [-4.49, -8.1, 43.56], [-10.45, -7.13, 43.15], [-6.93, -7.67, 41.54], [-2.18, -10.41, 41.14], [-5.95, -9.78, 40.93], [-9.02, -5.42, 40.72], [-4.26, -8.16, 40.31], [-11.46, -5.0, 38.7], [-6.71, -7.74, 38.3], [-10.48, -7.1, 38.09], [-3.55, -10.18, 37.88], [-7.37, 1.94, 37.47], [-5.99, -9.77, 35.88], [-11.29, -5.09, 35.48], [-4.34, -8.16, 35.19], [-8.15, -7.52, 35.05], [-3.42, -10.23, 34.48], [-10.59, -7.13, 33.11], [-3.97, 1.28, 32.61], [-7.51, 1.9, 32.47], [-1.71, -8.59, 32.22], [-8.06, -7.65, 31.74]], "relaxed_positions_A": [[-6.56, -6.26, 7.65], [-8.47, -7.37, 9.87], [-8.72, -0.08, 9.7], [-6.44, -8.67, 11.32], [-8.58, 2.48, 11.08], [-6.49, 1.2, 12.56], [-6.39, -6.17, 12.64], [-4.29, -7.43, 14.87], [-8.58, -7.43, 14.87], [-6.43, -8.67, 17.15], [-8.58, 2.48, 17.15], [-6.43, -6.19, 18.56], [-6.43, 1.24, 18.56], [-8.58, -7.43, 19.97], [-4.29, -7.43, 19.97], [-8.58, 2.48, 22.25], [-6.43, -8.67, 22.25], [-6.5, -6.2, 24.51], [-6.37, 1.27, 24.63], [-4.29, -7.45, 25.78], [-8.58, -7.44, 26.08], [-8.46, -4.89, 27.44], [-8.65, 2.4, 27.36], [-5.93, -5.99, 29.36], [-4.41, -9.98, 7.65], [-4.18, 0.06, 9.87], [-6.57, -3.8, 9.7], [-2.15, -1.25, 11.32], [-6.43, -1.24, 11.08], [-4.34, -2.51, 12.56], [-4.24, -9.88, 12.64], [0.0, 0.0, 14.87], [-4.29, 0.0, 14.87], [-2.14, -1.24, 17.15], [-6.43, -1.24, 17.15], [-4.29, -9.91, 18.56], [-4.29, -2.48, 18.56], [-4.29, 0.0, 19.97], [0.0, 0.0, 19.97], [-6.43, -1.24, 22.25], [-2.14, -1.24, 22.25], [-4.34, -9.96, 24.52], [-4.31, -2.39, 24.55], [-10.7, 3.7, 25.88], [-4.31, 0.01, 26.13], [-6.31, -8.55, 27.49], [-6.61, -1.3, 27.42], [-3.95, -9.81, 29.65], [-8.7, -2.55, 7.65], [-10.62, -3.66, 9.87], [-0.14, -0.08, 9.7], [-8.58, -4.96, 11.32], [-2.14, -8.67, 11.08], [-10.78, -6.23, 12.56], [-8.53, -2.45, 12.64], [-6.43, -3.71, 14.87], [-10.72, -3.71, 14.87], [-8.58, -4.95, 17.15], [-2.14, -8.67, 17.15], [-8.58, -2.48, 18.56], [-10.72, -6.19, 18.56], [-10.72, -3.71, 19.97], [-6.43, -3.71, 19.97], [-2.14, -8.67, 22.25], [-8.58, -4.95, 22.25], [-8.6, -2.48, 24.49], [-10.67, -6.21, 24.56], [-6.45, -3.68, 25.83], [-10.74, -3.75, 25.91], [-10.68, -1.21, 27.23], [-2.21, -8.69, 27.18], [-8.88, -2.49, 29.32], [-10.85, 1.16, 7.65], [-2.04, -3.66, 9.87], [-4.43, -7.51, 9.7], [-10.73, -1.25, 11.32], [-4.29, -4.95, 11.08], [-2.2, -6.23, 12.56], [-10.67, 1.26, 12.64], [-8.58, 0.0, 14.87], [-2.14, -3.71, 14.87], [-10.72, -1.24, 17.15], [-4.29, -4.95, 17.15], [-10.72, 1.24, 18.56], [-2.14, -6.19, 18.56], [-2.14, -3.71, 19.97], [-8.58, 0.0, 19.97], [-4.29, -4.95, 22.25], [-10.72, -1.24, 22.25], [-10.71, 1.25, 24.47], [-2.12, -6.2, 24.46], [-8.56, 0.03, 25.85], [-2.15, -3.69, 25.87], [-2.05, -1.21, 27.35], [-4.32, -4.97, 27.08], [-10.87, 1.1, 29.41], [-7.99, 0.24, 52.84], [-3.57, -2.49, 52.4], [-7.06, -1.86, 52.18], [-9.79, 2.49, 51.99], [-5.39, -0.25, 51.56], [-1.81, -0.84, 50.31], [-7.81, 0.15, 49.6], [-0.91, -2.93, 49.55], [-4.71, -2.3, 49.21], [-10.0, 2.4, 48.81], [-7.17, -1.89, 47.23], [-1.7, -0.91, 46.83], [-5.48, -0.28, 46.62], [-9.26, 0.36, 46.41], [-4.5, -2.38, 46.0], [-0.98, -2.93, 44.39], [-6.95, -1.95, 43.99], [-10.01, 2.4, 43.78], [-3.07, -0.68, 43.57], [-9.04, 0.3, 43.16], [-5.51, -0.25, 41.55], [-0.76, -2.99, 41.15], [-4.54, -2.35, 40.94], [-7.61, 2.0, 40.73], [-2.85, -0.74, 40.32], [-10.05, 2.43, 38.71], [-5.29, -0.31, 38.31], [-9.07, 0.33, 38.1], [-2.13, -2.75, 37.89], [-8.09, -1.78, 37.48], [-4.55, -2.34, 35.91], [-9.84, 2.34, 35.5], [-2.91, -0.73, 35.18], [-6.7, -0.09, 35.07], [-2.0, -2.84, 34.46], [-9.13, 0.31, 33.2], [-4.68, -2.42, 32.72], [-8.16, -1.81, 32.6], [-0.31, -1.1, 32.37], [-6.54, -0.2, 31.79], [-8.71, -3.47, 52.84], [-4.29, -6.2, 52.4], [-7.78, -5.58, 52.18], [-10.51, -1.22, 51.99], [-6.11, -3.96, 51.56], [-2.52, -4.55, 50.31], [-8.53, -3.56, 49.6], [-1.62, -6.64, 49.55], [-5.42, -6.01, 49.21], [-10.72, -1.31, 48.81], [-7.89, -5.6, 47.23], [-2.42, -4.63, 46.83], [-6.19, -3.99, 46.62], [-9.98, -3.35, 46.41], [-5.22, -6.09, 46.0], [-1.7, -6.64, 44.39], [-7.66, -5.66, 43.99], [-10.73, -1.31, 43.78], [-3.79, -4.39, 43.57], [-9.75, -3.41, 43.16], [-6.23, -3.96, 41.55], [-1.47, -6.7, 41.15], [-5.25, -6.07, 40.94], [-8.32, -1.71, 40.73], [-3.56, -4.45, 40.32], [-10.76, -1.29, 38.71], [-6.01, -4.02, 38.31], [-9.78, -3.39, 38.1], [-2.84, -6.46, 37.89], [-8.81, -5.49, 37.48], [-5.27, -6.06, 35.93], [-10.57, -1.37, 35.48], [-3.63, -4.45, 35.19], [-7.41, -3.81, 35.16], [-2.71, -6.54, 34.46], [-9.82, -3.44, 33.22], [-5.43, -6.23, 32.76], [-8.89, -5.53, 32.51], [-11.55, -1.15, 32.16], [-7.17, -3.91, 32.06], [-9.42, -7.19, 52.84], [-5.0, -9.92, 52.4], [-6.35, 1.85, 52.18], [-11.22, -4.94, 51.99], [-6.82, -7.68, 51.56], [-3.24, -8.27, 50.31], [-9.24, -7.28, 49.6], [-2.34, -10.36, 49.55], [-6.14, -9.73, 49.21], [-11.43, -5.03, 48.81], [-6.46, 1.83, 47.23], [-3.13, -8.34, 46.83], [-6.91, -7.7, 46.62], [-10.69, -7.07, 46.41], [-5.93, -9.81, 46.0], [-2.41, -10.35, 44.39], [-6.24, 1.77, 43.99], [-11.44, -5.03, 43.78], [-4.5, -8.1, 43.57], [-10.47, -7.13, 43.16], [-6.94, -7.68, 41.55], [-2.19, -10.42, 41.15], [-5.97, -9.78, 40.94], [-9.04, -5.43, 40.73], [-4.28, -8.17, 40.32], [-11.48, -5.0, 38.71], [-6.72, -7.74, 38.31], [-10.5, -7.1, 38.1], [-3.56, -10.18, 37.89], [-7.38, 1.94, 37.48], [-5.99, -9.78, 35.89], [-11.28, -5.09, 35.49], [-4.35, -8.16, 35.2], [-8.16, -7.53, 35.05], [-3.42, -10.24, 34.49], [-10.58, -7.13, 33.11], [-3.98, 1.29, 32.65], [-7.49, 1.91, 32.46], [-1.68, -8.6, 32.26], [-8.03, -7.64, 31.73]], "largest_force_eV_per_A": 0.029}, "notes_on_the_results": {"warnings": ["Ca₂PI's bare levels, and so the dipole, are those of its partly filled plane, and may be far from a real surface's. So may the line-up, where the crystals hardly bond.", "Alone, the slab of K₂PtS₂ has states deep in its gap, as a face that isn't fully reconstructed does. Its bare levels, the dipole and the work may therefore be far from a real surface's, and so may the line-up where the crystals hardly bond."]}, "run_times": ["structure search with the learned potential PET-MAD and D3 (216 atoms): 325 s on 16 vCPUs (AMD EPYC).", "r²SCAN+rVV10 potentials and edges of a bulk crystal in our DFT code, 2 runs (4 to 5 atoms): 6 to 10 s each on 16 vCPUs (AMD EPYC, Intel Xeon).", "HSE06 band edges of a bulk crystal in our DFT code, 2 runs (4 to 5 atoms): 7 to 16 s each on 16 vCPUs (AMD EPYC, Intel Xeon).", "r²SCAN+rVV10 relaxation of a slab in our DFT code, 3 runs (96 to 216 atoms): 133 to 1,471 s each on 16 vCPUs (Intel Xeon).", "r²SCAN+rVV10 single point of a slab in our DFT code, 3 runs (96 to 216 atoms): 78 to 482 s each on 16 vCPUs (Intel Xeon)."]}